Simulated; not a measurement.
{"formula": "TiSn", "space_group": "Pnma", "property": "orbital make-up of the electronic states", "method": {"name": "r²SCAN, with Löwdin's projections of the states", "program": "our DFT code", "known_error": "In our tests on 61 crystals, our DFT code and VASP agreed within 0.05 eV on a centre and 1 point on a share nine times in ten, but another choice of orbitals often changes a share by 10 to 60% of itself, and typically moves a centre by 0.1 eV, or by 0.3 for an early metal's d and 0.7 for a metal's p."}, "notes": ["Our DFT code projects the states on free atoms' orbitals, made orthogonal by Löwdin's method, and our own script averages over energy, so counts and shares are approximate.", "A shell's centre is the mean energy of the middle 80% of its filled states, over all its element's atoms, and its marks are the means around their 10% and 90% points. Its count includes its share of the bonds, so a formally empty shell has one too.", "Energies are from the Fermi level, and states are counted down to −17 eV. A shell may have gaps between its marks, so its centre is a mean and needn't be a level. Weight in a distant band can pull a mark far out, and the centre too.", "Densities of states are of both spins, and are converged to about 5%, except beside narrow peaks and in dips. Those at the Fermi level are averaged over about 0.1 eV, so beside a steep edge they take in its tail.", "The rest of the states lies in shells that aren't named, such as most elements' outer s, or in no orbital, as between the atoms. Most metals' empty p shells aren't projected on, so their neighbours' counts and shares take in part of that weight.", "These states are calculated without spin–orbit coupling, which would split Sn 5p."], "structure": {"cell": {"a": 7.087, "b": 4.177, "c": 5.453}, "sites": [["Ti", "4c", 0.1877, 0.25, 0.1515], ["Sn", "4c", 0.0482, 0.25, 0.6795]], "relaxed_in": "r²SCAN", "starting_structure": "a guess, made by putting other elements into a structure that a learned potential had relaxed, and scaling its cell"}, "values": {"filled_shells": {"Ti 3d": {"electrons_per_atom": 3.0, "centre_eV": -1.61, "lower_mark_eV": -4.6, "upper_mark_eV": -0.4}, "Sn 5s": {"electrons_per_atom": 1.4, "centre_eV": -8.2, "lower_mark_eV": -10.4, "upper_mark_eV": -4.5}, "Sn 5p": {"electrons_per_atom": 3.0, "centre_eV": -3.36, "lower_mark_eV": -7.0, "upper_mark_eV": -1.3}}, "states_at_the_fermi_level_per_eV_per_atom": 0.31, "mean_states_per_eV_per_atom_in_ranges_from_the_fermi_level": {"−1.5 to 0 eV": 0.75, "−0.3 to 0 eV": 0.41, "0 to 0.3 eV": 0.67, "0 to 1.5 eV": 1.36}, "shares_at_the_fermi_level_percent": {"Ti 3d": 87, "Sn 5p": 8, "Sn 5s": 1, "the rest": 4}, "states_at_the_fermi_level_per_eV_per_atom_of_its_element": {"Ti 3d": 0.54, "Sn 5s": 0.004, "Sn 5p": 0.047}}, "ground_state": {"method": "r²SCAN", "program": "our DFT code", "energy_above_hull_meV_per_atom": 181, "magnetic_order": "none"}, "notes_on_the_results": {"notes": ["Within 1.5 eV of the Fermi level the density of states, per eV and atom and averaged over about 0.1 eV, is highest (1.97) at +1.25 eV. It stays above half of that from +0.33 to +1.43 eV. Within 1.5 eV of the Fermi level it is lowest (0.25) at −0.05 eV."]}, "run_times": {"this_property": ["Our DFT code, r²SCAN single point with density of states (8 atoms, 315 k-points, 1,920-point k-mesh for the density of states): 22 s on 16 vCPUs (AMD EPYC)."]}}